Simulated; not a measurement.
{"material": "Ce(111) on VSi-ended V₃Si(001) (A15 structure)", "family": "metal films on silicides and a germanide", "design": {"metal": "Ce(111)", "substrate": "V3Si(001):VSi"}, "method": "The DFT code. r²SCAN+rVV10 with PAW at 450 eV, with spin where the film is Fe, Co, Ni or Cr. A film of four planes (six for Ga, Sb and Bi) is strained to share a cell with the ceramic's slab, usually of up to 140 atoms. PET-MAD picks the best of 16 placings, and DFT relaxes the ceramic's upper half and the film's two nearest planes, with the rest of the film rigid. Each material's crystal and surface energy were calculated once beforehand, and aren't among a design's timed runs.", "check_against_measurements": {"summary": "No measurement of wetting was found for these crystals, so the values are unchecked. On insulating oxides and halides, the same method's changes were 0.73 J/m² off, against 0.84 for predicting none.", "properties": {}}, "no_result": "A structure did not settle.", "run_times": ["search of a film's placings with PET-MAD (128 atoms): 96 s on 16 vCPUs (AMD EPYC).", "r²SCAN+rVV10 relaxation of a slab, 8 runs (48 to 128 atoms): 1,479 to 6,717 s each on 16 vCPUs (AMD EPYC, Intel Xeon).", "r²SCAN+rVV10 relaxation of a slab (80 atoms): 126 s on 16 vCPUs (Intel Xeon)."]}